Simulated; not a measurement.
{"subject": "Diffusion of Ti in place of Al, with one Al vacancy, along the (112)[1-10] symmetric tilt boundary of CuAl2 (θ phase)", "series": ["Vacancies, alone or with a guest, diffusing along the (112)[1-10] symmetric tilt boundary of CuAl2 (θ phase), in which the moving element changes", "Diffusion of Ti in place of Al, with one Al vacancy, along grain boundaries of CuAl2 (θ phase), in which the boundary changes"], "method": "Plane-wave PAW r²SCAN, at a cutoff of 450 eV, with no spin–orbit coupling, zero-point energy, tunnelling or entropy. The periodic cell has 138 sites and one defect, 9.8 Å from its images. Its size is fixed, as are the atoms at its second boundary, 12.1 Å away. The perfect crystal's cell has 96 sites, and meshes that are about as dense. A learned potential proposed the defect's forms and the hops between them, some of several atoms at once, within about 4.5 Å of the boundary. An optimiser of ours then relaxed on r²SCAN's forces the forms that might be lowest, and the forms and saddles of the lowest routes, aiming at 0.03 eV/Å, on 6 k-points and with a Gaussian smearing of 0.25 eV. It passed by those of the host's hops that the potential, corrected by the case's DFT results, put about 0.3 eV or more under their route's top. Hops in which atoms pass from site to site in a ring round the cell, or that take an antisite about half its width from the rest of the defect, were left out. Each relaxed hop was traced from end to end, in steps that move no atom by more than about 1 Å, so a short one may have no points but its ends and its top. No frequencies were calculated. Each energy is a single point on 31 k-points, with a search for lower electronic states, extrapolated from a smearing of 0.15 eV. There the program solves a few k-points and interpolates to the rest, and the search's trials take a coarser mesh. The other methods are such single points on r²SCAN's deciding structures, on 31 k-points, scaled to their own volume of CuAl2: PBEsol (360 eV, lengths × 1.0011) and RPBE (360 eV, lengths × 1.0199). Lengths, charges and moments are r²SCAN's. A route is a chain of hops that carries Ti on without end, at least partly along the named direction, and its migration barrier is its highest point over that defect's lowest form. A guest and its vacancy or extra atom travel together, within about half the cell's width, so routes on which they part are left out. Of the host's atoms only Al was sent from site to site, so forms and routes with antisites weren't sought, though any that turned up count. They could raise or lower the barrier. Each migration barrier counts from the lowest state in its own cell, so where the boundary binds the mover it can have a higher one than the crystal and still carry more.", "known_errors": "In random cases without a gap, a second search, twice as hard and on another potential, changed the easiest direction's value by 0.03 eV on average (2% of the mean value), and by over 0.1 eV in 4 of 32, and the other direction's by 0.02 eV on average (1% of the mean value), and by over 0.1 eV in 3 of 32. In tests, mostly of metals' grain boundaries, a new search in a cell of about twice the area changed the easiest direction's value by 0.15 eV on average (8% of the mean value), and by over 0.1 eV in 7 of 12, and the other direction's by 0.13 eV on average (6% of the mean value), and by over 0.1 eV in 3 of 11. One ordered boundary or interface at 0 K isn't a real one, which is more disordered and has many routes. ", "lab_check": "Too few measurements could be compared to pass or fail our migration barriers in conducting compounds. The mean error of r²SCAN was 1.56 eV for 3 loosely measured activation energies of guests in films of TiN (205% of their size, with all of ours too high). Such measurements disagree widely, and a film may have open gaps between its grains.", "clean_boundary": {"method": "r²SCAN", "crystal": "θ phase", "disorientation_deg": 59.03, "energy_J_m2": 0.232, "excess_volume_A": 0.06, "roomiest_hole_radius_A": 2.33, "roomiest_hole_radius_in_the_bulk_A": 1.85, "repeat_in_coincidence_cells": 2, "found_by": "A search of 14,672 trials on interatomic potentials, ranked by the learned PET-MAD, varied the grains' slide, the boundary's number of atoms and its repeat, at the crystal's composition. r²SCAN relaxed the lowest candidates, and this is the lowest of those that ended soundly, or the simplest that ties with it."}, "doubts": ["At the boundary a lone Al vacancy's lowest form has antisites in r²SCAN. Those weren't sought systematically beside the guest, so the pair may be only metastable, and its values don't compare with that vacancy's.", "Some of these results are doubtful; see the notes after them."], "in_the_perfect_crystal": [{"defect": "Ti in place of Al, with one Al vacancy", "searched": {"PET-MAD": {"starts": 122, "forms": 30, "paths": 49}, "r²SCAN": {"forms": 7, "paths": 4, "further_tops_looked_at": 4}}, "forms": [{"form": "A", "Ti": {"neighbours_A": {"Al": [2.81, 2.81, 2.81, 2.81, 2.92, 2.93, 3.57, 3.58, 3.59, 3.6], "Cu": [3.18, 3.18, 3.18, 3.18, 3.18, 3.18, 3.19, 3.19]}, "next_atom_beyond_those_A": 4.41, "Voronoi_volume_A3": 19.4, "from_the_nearest_Al_site_A": 1.35, "Bader_charge_e": 1.19, "moment_muB": -0.0}, "emptiest_Al_site_before_it_was_emptied": {"neighbours_A": {"Cu": [2.56, 2.56, 2.56, 2.56], "Al": [2.7, 2.85, 2.85, 3.07, 3.07, 3.07, 3.07, 3.19, 3.19, 3.19, 3.19]}, "next_atom_beyond_those_A": 4.24, "Voronoi_volume_A3": 15.6}, "nearest_atom_to_that_site_now_A": 1.36, "Ti_to_that_A": 1.36, "over_the_lowest_form_eV": {"r²SCAN": 0.0}}, {"form": "B", "Ti": {"neighbours_A": {"Cu": [2.59, 2.6, 2.68, 2.69], "Al": [2.75, 2.87, 2.93, 2.93, 3.06, 3.07, 3.16, 3.16, 3.2, 3.2]}, "next_atom_beyond_those_A": 4.12, "Voronoi_volume_A3": 17.2, "from_the_nearest_Al_site_A": 0.17, "Bader_charge_e": 1.18, "moment_muB": 0.0}, "emptiest_Al_site_before_it_was_emptied": {"neighbours_A": {"Cu": [2.56, 2.56, 2.56, 2.56], "Al": [2.7, 2.85, 2.85, 3.07, 3.07, 3.07, 3.07, 3.19, 3.19, 3.19, 3.19]}, "next_atom_beyond_those_A": 4.24, "Voronoi_volume_A3": 15.6}, "nearest_atom_to_that_site_now_A": 2.58, "Ti_to_that_A": 2.69, "over_the_lowest_form_eV": {"r²SCAN": 0.83}}], "main_hops": [{"hop": 1, "between_forms": ["B", "one that isn't listed"], "atoms_that_move_A": [["Al", 2.65]], "Al_at_the_top": {"neighbours_A": {"Cu": [2.34, 2.34]}, "next_atom_beyond_those_A": 2.77, "Voronoi_volume_A3": 19.1, "Bader_charge_e": 1.19, "moment_muB": 0.0}, "top_over_the_lowest_form_eV": {"r²SCAN": 1.46}}, {"hop": 2, "between_forms": ["B", "B"], "atoms_that_move_A": [["Ti", 2.52]], "Ti_at_the_top": {"neighbours_A": {"Cu": [2.44, 2.44], "Al": [2.78, 2.78, 2.79, 2.79]}, "next_atom_beyond_those_A": 3.2, "Voronoi_volume_A3": 18.6, "Bader_charge_e": 1.17, "moment_muB": 0.86}, "top_over_its_two_ends_eV": {"r²SCAN": [0.67, 0.67]}, "top_over_the_lowest_form_eV": {"r²SCAN": 1.5}}], "lowest_route_in_any_direction": {"hops_in_a_repeat": 9, "repeat_A": 4.87, "highest_hop": 2, "migration_barrier_eV": {"r²SCAN": 1.5, "PBEsol": 1.39, "RPBE": 1.33}}}], "at_the_boundary": [{"defect": "Ti in place of Al, with one Al vacancy", "searched": {"PET-MAD": {"starts": 732, "forms": 436, "paths": 487}, "r²SCAN": {"forms": 66, "paths": 31, "further_tops_looked_at": 20}}, "forms": [{"form": "A", "Ti": {"height_A": 2.5, "neighbours_A": {"Cu": [2.7, 2.72, 2.72, 2.77, 2.83], "Al": [2.78, 2.83, 2.88, 2.92, 2.94, 2.94, 2.98, 3.09]}, "next_atom_beyond_those_A": 3.47, "Voronoi_volume_A3": 16.2, "from_the_nearest_Al_site_A": 0.43, "moment_muB": 0.0}, "antisites": ["Cu on Al, 2.5 Å from the empty site"], "element_of_the_empty_site": "Cu", "emptiest_Al_site_before_it_was_emptied": {"height_A": 0.22, "neighbours_A": {"Cu": [2.43, 2.46, 2.49], "Al": [2.66, 2.68, 2.82, 2.92, 2.94, 2.96, 2.99, 3.01, 3.06]}, "next_atom_beyond_those_A": 3.76, "Voronoi_volume_A3": 14.9}, "nearest_atom_to_that_site_now_A": 0.31, "Ti_to_that_A": 2.48, "host_atoms_well_off_their_sites": 1, "over_the_lowest_form_eV": {"r²SCAN": 0.0}}, {"form": "B", "Ti": {"height_A": 1.13, "neighbours_A": {"Cu": [2.62, 2.67, 2.79, 2.96], "Al": [2.72, 2.78, 2.85, 2.87, 2.92, 2.96, 3.02, 3.05, 3.18, 3.19, 3.21]}, "next_atom_beyond_those_A": 3.48, "Voronoi_volume_A3": 16.0, "from_the_nearest_Al_site_A": 0.15, "moment_muB": 0.0}, "antisites": ["Cu on Al, 5.3 Å from the empty site"], "atoms_between_sites": ["Al", "Al", "Al", "Al", "Al", "Al", "Cu"], "element_of_the_empty_site": "Cu", "emptiest_Al_site_before_it_was_emptied": {"height_A": 0.22, "neighbours_A": {"Cu": [2.43, 2.46, 2.49], "Al": [2.66, 2.68, 2.82, 2.92, 2.94, 2.96, 2.99, 3.01, 3.06]}, "next_atom_beyond_those_A": 3.76, "Voronoi_volume_A3": 14.9}, "nearest_atom_to_that_site_now_A": 0.43, "Ti_to_that_A": 2.58, "host_atoms_well_off_their_sites": 8, "over_the_lowest_form_eV": {"r²SCAN": 0.04}}, {"form": "C", "Ti": {"height_A": 0.84, "neighbours_A": {"Cu": [2.57, 2.78, 2.84, 2.9, 3.22], "Al": [2.75, 2.78, 2.82, 2.84, 2.85, 2.87, 2.94, 3.01, 3.1, 3.21]}, "next_atom_beyond_those_A": 4.25, "Voronoi_volume_A3": 15.8, "from_the_nearest_Al_site_A": 0.26, "moment_muB": -0.0}, "antisites": ["Cu on Al, 2.5 Å from the empty site"], "element_of_the_empty_site": "Cu", "emptiest_Al_site_before_it_was_emptied": {"height_A": 0.22, "neighbours_A": {"Cu": [2.43, 2.46, 2.49], "Al": [2.66, 2.68, 2.82, 2.92, 2.94, 2.96, 2.99, 3.01, 3.06]}, "next_atom_beyond_those_A": 3.76, "Voronoi_volume_A3": 14.9}, "nearest_atom_to_that_site_now_A": 0.06, "Ti_to_that_A": 2.88, "host_atoms_well_off_their_sites": 1, "over_the_lowest_form_eV": {"r²SCAN": 0.06}}, {"form": "D", "Ti": {"height_A": 2.56, "neighbours_A": {"Cu": [2.67, 2.7, 2.75, 2.87, 3.12], "Al": [2.7, 2.84, 2.86, 2.87, 2.88, 2.92, 2.95]}, "next_atom_beyond_those_A": 3.38, "Voronoi_volume_A3": 16.5, "from_the_nearest_Al_site_A": 0.33, "moment_muB": 0.0}, "antisites": ["Cu on Al, 2.6 Å from the empty site"], "element_of_the_empty_site": "Cu", "emptiest_Al_site_before_it_was_emptied": {"height_A": 1.32, "neighbours_A": {"Cu": [2.51, 2.52, 2.56, 3.12], "Al": [2.72, 2.83, 2.91, 2.96, 3.01, 3.09, 3.09, 3.13]}, "next_atom_beyond_those_A": 3.21, "Voronoi_volume_A3": 16.2}, "nearest_atom_to_that_site_now_A": 0.57, "Ti_to_that_A": 3.05, "host_atoms_well_off_their_sites": 1, "over_the_lowest_form_eV": {"r²SCAN": 0.44}}, {"form": "E", "Ti": {"height_A": 0.17, "neighbours_A": {"Cu": [2.53, 2.67, 2.79, 3.0], "Al": [2.71, 2.72, 2.78, 2.85, 2.88, 2.88, 2.9, 3.05]}, "next_atom_beyond_those_A": 3.73, "Voronoi_volume_A3": 16.8, "from_the_nearest_Al_site_A": 0.38, "moment_muB": 0.0}, "emptiest_Al_site_before_it_was_emptied": {"height_A": 0.87, "neighbours_A": {"Cu": [2.53, 2.63, 2.69, 2.94, 3.1], "Al": [2.74, 2.81, 2.82, 2.86, 2.99, 3.01, 3.14, 3.18]}, "next_atom_beyond_those_A": 3.28, "Voronoi_volume_A3": 16.0}, "nearest_atom_to_that_site_now_A": 2.5, "Ti_to_that_A": 2.89, "over_the_lowest_form_eV": {"r²SCAN": 1.06}}, {"form": "F", "Ti": {"height_A": 1.32, "neighbours_A": {"Cu": [2.58, 2.62, 2.63, 3.03], "Al": [2.8, 2.82, 2.85, 2.92, 3.03, 3.05, 3.12, 3.17, 3.26, 3.31]}, "next_atom_beyond_those_A": 3.9, "Voronoi_volume_A3": 17.2, "from_the_nearest_Al_site_A": 0.16, "moment_muB": -0.0}, "emptiest_Al_site_before_it_was_emptied": {"height_A": 2.76, "neighbours_A": {"Cu": [2.51, 2.52, 2.66, 2.68], "Al": [2.68, 2.8, 2.91, 2.95, 2.99, 3.01, 3.09, 3.13, 3.18, 3.22]}, "next_atom_beyond_those_A": 3.68, "Voronoi_volume_A3": 15.8}, "nearest_atom_to_that_site_now_A": 2.5, "Ti_to_that_A": 2.79, "over_the_lowest_form_eV": {"r²SCAN": 1.13}}, {"form": "G", "Ti": {"height_A": 0.24, "neighbours_A": {"Cu": [2.6, 2.79, 2.8, 2.93], "Al": [2.67, 2.78, 2.82, 2.86, 2.93, 2.93, 2.99, 3.25]}, "next_atom_beyond_those_A": 3.63, "Voronoi_volume_A3": 17.6, "from_the_nearest_Al_site_A": 0.56, "moment_muB": 0.0}, "emptiest_Al_site_before_it_was_emptied": {"height_A": 1.32, "neighbours_A": {"Cu": [2.51, 2.52, 2.56, 3.12], "Al": [2.72, 2.83, 2.91, 2.96, 3.01, 3.09, 3.09, 3.13]}, "next_atom_beyond_those_A": 3.21, "Voronoi_volume_A3": 16.2}, "nearest_atom_to_that_site_now_A": 2.29, "Ti_to_that_A": 2.29, "over_the_lowest_form_eV": {"r²SCAN": 1.34}}], "main_hops": [{"hop": 1, "between_forms": ["one that isn't listed", "one that isn't listed"], "atoms_that_move_A": [["Al", 3.18], ["Cu", 1.19]], "Al_at_the_top": {"height_A": 0.31, "neighbours_A": {"Cu": [2.36, 2.38, 2.64, 2.66], "Al": [2.6, 2.65], "Ti": [2.81]}, "next_atom_beyond_those_A": 3.41, "Voronoi_volume_A3": 18.1, "moment_muB": -0.0}, "top_over_the_lowest_form_eV": {"r²SCAN": 1.59}}, {"hop": 2, "between_forms": ["D", "F"], "atoms_that_move_A": [["Ti", 2.92], ["Cu", 2.43]], "Ti_at_the_top": {"height_A": 2.05, "neighbours_A": {"Cu": [2.52, 2.53, 2.59, 3.13], "Al": [2.7, 2.71, 2.77, 3.02, 3.13]}, "next_atom_beyond_those_A": 3.23, "Voronoi_volume_A3": 17.2, "moment_muB": 0.0}, "top_over_its_two_ends_eV": {"r²SCAN": [1.18, 0.49]}, "top_over_the_lowest_form_eV": {"r²SCAN": 1.62}}, {"hop": 3, "between_forms": ["E", "G"], "atoms_that_move_A": [["Al", 3.18]], "Al_at_the_top": {"height_A": 0.11, "neighbours_A": {"Cu": [2.45, 2.5, 2.66], "Ti": [2.59], "Al": [2.65, 2.71, 2.87]}, "next_atom_beyond_those_A": 3.17, "Voronoi_volume_A3": 18.2, "moment_muB": 0.0}, "top_over_its_two_ends_eV": {"r²SCAN": [0.57, 0.29]}, "top_over_the_lowest_form_eV": {"r²SCAN": 1.63}}], "lowest_route_along_[1-10]": {"hops_in_a_repeat": 30, "repeat_A": {"[1-10]": 8.49, "[11-1]": 4.87}, "highest_hop": 3, "migration_barrier_eV": {"r²SCAN": 1.63, "PBEsol": 1.6, "RPBE": 1.39}}, "lowest_route_along_[11-1]": {"hops_in_a_repeat": 30, "repeat_A": {"[1-10]": 8.49, "[11-1]": 4.87}, "highest_hop": 3, "migration_barrier_eV": {"r²SCAN": 1.63, "PBEsol": 1.6, "RPBE": 1.39}}}], "result": {"in the perfect crystal": {"migration_barrier_eV": {"r²SCAN": 1.5, "PBEsol": 1.39, "RPBE": 1.33}}, "along [1-10]": {"migration_barrier_eV": {"r²SCAN": 1.63, "PBEsol": 1.6, "RPBE": 1.39}}, "along [11-1]": {"migration_barrier_eV": {"r²SCAN": 1.63, "PBEsol": 1.6, "RPBE": 1.39}}, "segregation_energy_eV_negative_if_bound": {"r²SCAN": -0.49, "PBEsol": -0.62, "RPBE": -0.52}, "easiest_top_over_the_lowest_state_in_the_perfect_crystal_eV": {"r²SCAN": 1.14, "PBEsol": 0.98, "RPBE": 0.88}, "easiest_direction_less_the_perfect_crystal_eV": {"r²SCAN": 0.13, "PBEsol": 0.21, "RPBE": 0.06}, "agreement": "The methods agree on the sign. In r²SCAN, PBEsol and RPBE the migration barrier is higher along the boundary. They span 0.15 eV, or 71% of the largest.", "with_the_segregation_energy_counted": {"about": "That difference plus the segregation energy is the change in the activation energy of the flux that this defect carries, while it's dilute and in equilibrium with the perfect crystal. A strongly bound one soon fills its sites, and then gains less. Another defect may carry more.", "easiest_direction_less_the_perfect_crystal_eV": {"r²SCAN": -0.36, "PBEsol": -0.41, "RPBE": -0.45}, "agreement": "The methods agree on the sign. In r²SCAN, PBEsol and RPBE that flux has a lower activation energy along the boundary. They span 0.09 eV, or 20% of the largest."}, "log10_rates": {"about": "The common logarithm of (kT/h) exp(−E/kT), per second, with that migration barrier as E. The prefactor is assumed, and entropies and correlation are left out, so it may be off by a few powers of ten. It's for a defect that is already there.", "at_100_C": {"easiest direction": {"r²SCAN": -9.1, "PBEsol": -8.7, "RPBE": -5.9, "spread": 3.2}, "perfect crystal": {"r²SCAN": -7.4, "PBEsol": -5.9, "RPBE": -5.1, "spread": 2.3}}, "at_400_C": {"easiest direction": {"r²SCAN": 0.9, "PBEsol": 1.2, "RPBE": 2.7, "spread": 1.8}, "perfect crystal": {"r²SCAN": 1.9, "PBEsol": 2.7, "RPBE": 3.2, "spread": 1.3}}}}, "structures": {"of": "Ti in place of Al, with one Al vacancy, at the boundary, relaxed in r²SCAN", "cell_A": [[8.4873, 4.8752, 0.0], [0.0, 9.7504, 0.0], [0.0, 0.0, 24.1337]], "boundary_at_z_A": 12.07, "symbols": "Cu Cu Cu Cu Cu Cu Cu Cu Cu Cu Cu Al Al Al Al Al Al Al Al Al Al Al Al Al Al Al Cu Cu Cu Cu Cu Cu Cu Cu Cu Cu Cu Cu Cu Cu Cu Cu Cu Cu Cu Cu Cu Cu Cu Cu Cu Cu Cu Cu Cu Cu Cu Cu Cu Cu Cu Al Al Al Al Al Al Al Al Al Al Al Al Al Al Al Al Al Al Al Al Al Al Al Al Al Al Al Al Al Al Al Al Al Al Al Al Al Al Al Al Al Al Al Al Al Al Al Al Al Al Al Al Al Al Al Al Al Al Al Al Al Al Al Al Al Al Al Al Al Al Al Al Al Al Al Ti", "lowest_form_A": [[2.21, 10.49, 0.03], [5.4, 8.66, 0.21], [7.33, 7.24, 1.54], [7.44, 12.09, 1.56], [3.24, 7.19, 1.64], [3.24, 2.31, 1.65], [5.28, 12.27, 22.18], [5.28, 7.36, 22.19], [1.08, 7.25, 22.24], [1.07, 2.35, 22.29], [2.49, 5.52, 24.07], [5.26, 6.21, 0.24], [5.37, 11.35, 0.3], [1.02, 3.48, 0.87], [1.04, 8.43, 1.06], [6.68, 4.68, 1.79], [3.84, 9.62, 1.83], [6.82, 9.65, 1.85], [3.94, 4.65, 1.85], [4.6, 9.84, 22.17], [7.44, 8.48, 22.81], [7.35, 13.24, 23.09], [3.24, 3.05, 23.46], [3.14, 7.98, 23.46], [8.26, 5.86, 23.91], [8.46, 10.73, 23.94], [7.45, 6.05, 3.76], [7.51, 10.94, 3.81], [3.23, 6.01, 3.82], [3.24, 10.9, 3.83], [7.48, 4.85, 5.87], [7.51, 9.75, 5.9], [3.27, 9.7, 5.88], [3.23, 4.83, 5.92], [7.47, 13.47, 8.03], [7.55, 8.54, 7.97], [3.3, 8.52, 7.97], [3.22, 3.64, 8.02], [3.15, 2.38, 10.12], [3.27, 7.27, 10.08], [7.48, 7.43, 10.17], [7.45, 12.28, 10.23], [5.9, 9.24, 12.02], [8.51, 4.04, 12.02], [3.2, 6.02, 12.31], [1.06, 7.36, 13.64], [1.0, 2.59, 13.62], [5.2, 7.43, 13.66], [5.2, 12.28, 13.72], [0.98, 8.57, 15.83], [0.97, 3.71, 15.85], [5.19, 8.6, 15.84], [5.25, 3.73, 15.87], [0.99, 9.77, 17.93], [0.99, 4.91, 17.92], [5.24, 4.93, 17.95], [5.22, 9.81, 17.95], [0.99, 1.23, 20.01], [0.99, 6.1, 20.01], [5.25, 6.14, 20.04], [5.24, 11.0, 20.06], [1.14, 5.89, 2.41], [1.09, 1.11, 2.42], [5.36, 12.14, 3.08], [5.33, 7.3, 3.09], [8.26, 13.34, 3.79], [8.25, 8.44, 3.8], [2.43, 3.54, 3.84], [2.44, 8.42, 3.84], [5.36, 4.75, 4.47], [5.39, 9.63, 4.47], [1.11, 1.22, 5.21], [1.13, 6.17, 5.28], [6.75, 7.29, 5.89], [6.72, 12.19, 5.92], [4.04, 7.26, 5.9], [4.01, 2.4, 5.91], [1.12, 8.52, 6.7], [1.13, 3.56, 6.55], [5.36, 4.92, 7.31], [5.39, 9.81, 7.31], [8.31, 11.11, 8.01], [8.26, 6.11, 8.01], [2.46, 10.96, 7.95], [2.49, 6.13, 8.01], [5.42, 7.27, 8.59], [5.37, 12.18, 8.66], [1.08, 11.22, 11.26], [1.13, 3.89, 9.4], [6.75, 9.91, 9.86], [6.92, 4.94, 10.23], [4.0, 9.74, 10.01], [4.04, 4.81, 10.09], [1.08, 6.36, 10.93], [5.26, 11.75, 11.36], [5.36, 6.83, 11.32], [-0.02, 4.0, 11.88], [2.82, 8.49, 12.14], [3.1, 3.31, 12.38], [7.4, 11.22, 12.88], [7.39, 6.18, 13.1], [1.6, 9.95, 13.88], [4.74, 4.97, 13.82], [1.66, 5.01, 13.9], [4.35, 9.94, 13.87], [7.29, 8.77, 14.42], [7.37, 13.53, 14.41], [3.1, 2.48, 15.15], [3.12, 7.32, 15.09], [0.2, 1.32, 15.89], [0.18, 6.19, 15.84], [5.98, 11.06, 15.84], [6.02, 6.22, 15.88], [3.09, 9.88, 16.52], [3.12, 5.02, 16.52], [7.36, 13.4, 17.27], [7.33, 8.54, 17.26], [1.74, 7.34, 17.92], [1.76, 2.46, 17.92], [4.46, 7.37, 17.95], [4.47, 12.24, 17.95], [7.37, 6.19, 18.58], [7.36, 11.05, 18.58], [3.12, 9.72, 19.35], [3.12, 4.85, 19.35], [0.19, 3.61, 19.98], [0.21, 8.49, 20.0], [6.03, 3.67, 20.04], [6.01, 8.56, 20.05], [3.12, 7.38, 20.68], [3.12, 2.5, 20.69], [7.37, 5.94, 21.38], [7.38, 10.93, 21.4], [1.72, 4.75, 21.91], [1.76, 9.66, 21.92], [4.54, 4.93, 22.08], [1.19, -0.73, 9.57]], "top_of_the_easiest_route_A": [[2.21, 10.49, 0.03], [5.4, 8.66, 0.21], [7.33, 7.24, 1.54], [7.44, 12.09, 1.56], [3.24, 7.19, 1.64], [3.24, 2.31, 1.65], [5.28, 12.27, 22.18], [5.28, 7.36, 22.19], [1.08, 7.25, 22.24], [1.07, 2.35, 22.29], [2.49, 5.52, 24.07], [5.26, 6.21, 0.24], [5.37, 11.35, 0.3], [1.02, 3.48, 0.87], [1.04, 8.43, 1.06], [6.68, 4.68, 1.79], [3.84, 9.62, 1.83], [6.82, 9.65, 1.85], [3.94, 4.65, 1.85], [4.6, 9.84, 22.17], [7.44, 8.48, 22.81], [7.35, 13.24, 23.09], [3.24, 3.05, 23.46], [3.14, 7.98, 23.46], [8.26, 5.86, 23.91], [8.46, 10.73, 23.94], [7.44, 6.03, 3.74], [7.48, 10.93, 3.79], [3.21, 6.0, 3.8], [3.2, 10.88, 3.83], [7.44, 4.84, 5.85], [7.44, 9.7, 5.84], [3.2, 9.67, 5.91], [3.2, 4.79, 5.88], [7.43, 13.36, 7.92], [7.4, 8.5, 7.93], [3.22, 8.47, 8.0], [3.2, 3.57, 7.96], [3.17, 2.32, 10.18], [3.2, 7.26, 10.1], [7.33, 7.29, 10.19], [7.38, 12.32, 10.18], [6.2, 8.9, 12.0], [6.24, 4.18, 12.12], [2.7, 5.81, 12.07], [1.17, 7.46, 13.71], [1.11, 2.45, 13.88], [5.34, 7.44, 13.75], [5.22, 12.37, 13.76], [1.06, 8.6, 15.86], [1.02, 3.7, 15.95], [5.35, 8.66, 15.86], [5.31, 3.78, 15.89], [1.05, 9.79, 17.95], [1.04, 4.93, 17.98], [5.27, 4.95, 17.97], [5.3, 9.83, 17.97], [1.02, 1.23, 20.03], [1.02, 6.12, 20.03], [5.28, 6.16, 20.05], [5.28, 11.02, 20.07], [1.12, 5.89, 2.39], [1.08, 1.11, 2.41], [5.34, 12.12, 3.08], [5.32, 7.29, 3.09], [8.24, 13.32, 3.78], [8.24, 8.42, 3.78], [2.41, 3.52, 3.81], [2.42, 8.4, 3.82], [5.33, 4.73, 4.45], [5.33, 9.61, 4.47], [1.07, 1.2, 5.22], [1.09, 6.08, 5.22], [6.68, 7.27, 5.84], [6.67, 12.14, 5.86], [3.96, 7.23, 5.9], [3.97, 2.36, 5.89], [1.08, 8.45, 6.53], [1.06, 3.54, 6.49], [5.3, 4.87, 7.26], [5.33, 9.79, 7.33], [8.23, 11.0, 7.88], [8.21, 6.1, 7.94], [2.44, 10.91, 8.01], [2.42, 6.06, 7.95], [5.33, 7.21, 8.62], [5.3, 12.1, 8.7], [1.06, 8.45, 9.31], [1.06, 3.77, 9.19], [7.1, 9.83, 10.0], [6.56, 4.92, 9.8], [4.05, 9.66, 10.04], [3.68, 4.74, 10.07], [0.07, 6.15, 11.96], [1.04, 1.2, 10.54], [5.41, 11.49, 11.49], [5.18, 6.53, 11.44], [0.23, 8.8, 11.85], [3.23, 8.28, 12.35], [3.18, 3.14, 12.48], [7.57, 6.32, 12.78], [1.92, 9.94, 13.94], [4.54, 5.08, 13.87], [1.69, 4.96, 14.01], [4.69, 9.97, 13.8], [7.49, 8.84, 14.31], [7.43, 13.5, 14.4], [3.2, 2.48, 15.28], [3.22, 7.37, 15.17], [0.24, 1.28, 15.91], [0.25, 6.22, 15.9], [6.08, 11.12, 15.88], [6.06, 6.22, 15.88], [3.19, 9.86, 16.57], [3.15, 5.04, 16.54], [7.41, 13.44, 17.29], [7.41, 8.55, 17.28], [1.82, 7.36, 17.96], [1.82, 2.47, 17.99], [4.55, 7.4, 17.94], [4.53, 12.26, 17.96], [7.4, 6.2, 18.59], [7.41, 11.08, 18.6], [3.16, 9.73, 19.37], [3.16, 4.86, 19.39], [0.21, 3.62, 20.01], [0.22, 8.5, 20.0], [6.05, 3.69, 20.06], [6.04, 8.57, 20.07], [3.15, 7.39, 20.69], [3.14, 2.5, 20.69], [7.39, 5.93, 21.38], [7.4, 10.93, 21.41], [1.73, 4.75, 21.92], [1.75, 9.66, 21.94], [4.55, 4.93, 22.08], [0.59, 3.62, 11.78]]}, "notes_on_the_results": {"doubts": ["For Ti in place of Al, with one Al vacancy, at the boundary: its lowest form has an atom on another element's site, and might come apart. Such forms weren't sought systematically, so other cells may have one that was missed. In r²SCAN, at the relaxations' settings, it lies 0.39 eV under the lowest relaxed form with none, from which its barriers would be that much lower.", "For Ti in place of Al, with one Al vacancy, at the boundary: its route along [1-10] passes a form with an atom on another element's site, and such routes weren't sought systematically.", "For Ti in place of Al, with one Al vacancy, at the boundary: its route along [11-1] passes a form with an atom on another element's site, and such routes weren't sought systematically."]}, "run_times": ["search for forms and paths on the learned potential PET-MAD, 3 runs (137 atoms): 26 to 4,614 s each on 16 vCPUs (AMD EPYC 9755, Intel Xeon).", "r²SCAN relaxations of forms, paths and saddles in the DFT code, 38 runs (137 atoms): 14 to 215 s each on one H100.", "force constants on the learned potential PET-MAD, from which DFT's optimiser starts, 29 runs (137 atoms): 49 to 201 s each on 8 vCPUs (AMD EPYC, AMD EPYC 9755, Intel Xeon).", "search for forms and paths on the learned potential PET-MAD, 25 runs (95 to 137 atoms): 3 to 686 s each on 8 vCPUs (AMD EPYC, AMD EPYC 9755, Intel Xeon).", "r²SCAN single point, with a search for lower electronic states, in the DFT code, 14 runs (95 to 137 atoms): 19 to 41 s each on one H100.", "PBEsol stresses of the perfect crystal, for its lattice, in the DFT code (6 atoms): 51 s on 16 vCPUs (AMD EPYC).", "PBEsol single point, with a search for lower electronic states, in the DFT code, 7 runs (95 to 137 atoms): 15 to 28 s each on one H100.", "RPBE stresses of the perfect crystal, for its lattice, in the DFT code (6 atoms): 49 s on 16 vCPUs (AMD EPYC).", "RPBE single point, with a search for lower electronic states, in the DFT code, 8 runs (95 to 138 atoms): 16 to 28 s each on one H100.", "r²SCAN single point, with a search for lower electronic states, in the DFT code (138 atoms): 25 s on one H200.", "PBEsol single point, with a search for lower electronic states, in the DFT code (138 atoms): 15 s on one H200.", "r²SCAN relaxations of forms, paths and saddles in the DFT code, 15 runs (95 atoms): 199 to 2,107 s each on 8 vCPUs (AMD EPYC, AMD EPYC 9755, Intel Xeon, Intel Xeon 6975P-C).", "r²SCAN single point, with a search for lower electronic states, in the DFT code (96 atoms): 247 s on 8 vCPUs (AMD EPYC).", "PBEsol single point, with a search for lower electronic states, in the DFT code (96 atoms): 120 s on 8 vCPUs (AMD EPYC).", "RPBE single point, with a search for lower electronic states, in the DFT code (96 atoms): 129 s on 8 vCPUs (AMD EPYC)."]}